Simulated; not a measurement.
{"formula": "La5Y11O24", "space_group": "P1", "property": "elastic stiffness", "method": {"name": "r²SCAN, from the stresses under strains of about 1% with the atoms relaxed, at 0 K", "program": "dft", "known_error": "In our tests of r²SCAN on semiconductors and insulators without moments, the bulk modulus was typically 6% from the measured one (167 crystals), and the shear modulus 4%, mostly too high (57)."}, "notes": ["The constants are the independent ones, in Voigt's notation, with x along a and y in the plane of a and b.", "The first three moduli are a polycrystal's, as Hill's means of Reuss's and Voigt's bounds, and they give the sound speeds and the Debye temperature. The hydrostatic bulk modulus is a single crystal's, in the limit of zero pressure. The minimum conductivity is Cahill's estimate of what vibrations alone would carry in the same solid fully disordered, at high temperature, and isn't the crystal's.", "An elastically stable crystal can still have unstable vibrations.", "The remaining notes are on the crystal's structure and ground state.", "The gap in r²SCAN is typically 20 to 30% too narrow, by our tests."], "structure": {"cell": {"a": 9.34, "b": 9.418, "c": 9.416, "alpha": 109.76, "beta": 109.26, "gamma": 109.17}, "sites": [["La", "1a", 0, 0, 0], ["La", "1a", 0.0267, 0.2216, 0.7461], ["La", "1a", 0.2238, 0.6963, 0.9716], ["La", "1a", 0.2813, 0.2559, 0.4734], ["La", "1a", 0.7163, 0.193, 0.9737], ["Y", "1a", 0.2466, 0.9683, 0.7136], ["Y", "1a", 0.2578, 0.4791, 0.2258], ["Y", "1a", 0.4637, 0.7229, 0.6826], ["Y", "1a", 0.498, 0.9391, 0.438], ["Y", "1a", 0.5018, 0.4409, 0.9419], ["Y", "1a", 0.5405, 0.2291, 0.2623], ["Y", "1a", 0.7435, 0.9661, 0.2191], ["Y", "1a", 0.7478, 0.4769, 0.7197], ["Y", "1a", 0.7767, 0.7494, 0.4628], ["Y", "1a", 0.9619, 0.718, 0.1874], ["Y", "1a", 0.9979, 0.5101, 0.5001], ["O", "1a", 0.0044, 0.9486, 0.7365], ["O", "1a", 0.0089, 0.9915, 0.2624], ["O", "1a", 0.0153, 0.731, 0.445], ["O", "1a", 0.2076, 0.4737, 0.4468], ["O", "1a", 0.2206, 0.716, 0.24], ["O", "1a", 0.2526, 0.2018, 0.6923], ["O", "1a", 0.2576, 0.7458, 0.7498], ["O", "1a", 0.293, 0.244, 0.217], ["O", "1a", 0.3012, 0.4862, 0.0012], ["O", "1a", 0.4726, 0.2109, 0.9951], ["O", "1a", 0.4789, 0.9753, 0.6788], ["O", "1a", 0.4868, 0.954, 0.1903], ["O", "1a", 0.5214, 0.7032, 0.4614], ["O", "1a", 0.5223, 0.5224, 0.7377], ["O", "1a", 0.5262, 0.2072, 0.4994], ["O", "1a", 0.7048, 0.6982, 0.1875], ["O", "1a", 0.7056, 0.9229, 0.9499], ["O", "1a", 0.7379, 0.5071, 0.4815], ["O", "1a", 0.7554, 0.4473, 0.956], ["O", "1a", 0.7687, 0.9986, 0.479], ["O", "1a", 0.7958, 0.242, 0.266], ["O", "1a", 0.9727, 0.4365, 0.6996], ["O", "1a", 0.9785, 0.7316, 0.9509], ["O", "1a", 0.9931, 0.2555, 0.9932]], "relaxed_in": "r²SCAN", "starting_structure": "a guess, made by putting other elements into another crystal's structure, and relaxing or resizing it with learned potentials"}, "values": {"bulk_modulus_GPa": 136, "shear_modulus_GPa": 55.2, "young_modulus_GPa": 146, "poisson_ratio": 0.32, "elastically_stable": true, "elastic_constants_GPa": {"C11": 207, "C12": 98.3, "C13": 96.8, "C22": 217, "C23": 99.0, "C33": 215, "C44": 58.2, "C55": 52.8, "C66": 53.5, "C14": -0.2, "C15": -0.9, "C16": 0.5, "C24": 0.6, "C25": 0.4, "C26": -7.5, "C34": 0.4, "C35": 0.1, "C36": 10.2, "C45": 9.1, "C46": -0.6, "C56": -0.1}, "density_g_per_cm3": 5.34, "hydrostatic_bulk_modulus_GPa": 136, "bulk_modulus_bounds_GPa": [136, 136], "shear_modulus_bounds_GPa": [54.6, 55.9], "universal_anisotropy_index": 0.12, "bulk_over_shear_modulus": 2.47, "young_moduli_along_x_y_z_GPa": [146, 151, 151], "linear_compressibilities_along_x_y_z_per_TPa": [2.6, 2.32, 2.41], "longitudinal_sound_speed_km_per_s": 6.27, "transverse_sound_speed_km_per_s": 3.22, "mean_sound_speed_km_per_s": 3.6, "debye_temperature_K": 426, "minimum_lattice_thermal_conductivity_W_per_m_K": 1.1}, "ground_state": {"method": "r²SCAN", "program": "dft", "energy_above_hull_meV_per_atom": 24, "magnetic_order": "none"}, "run_times": {"this_property": ["r²SCAN relaxation in a fixed cell for the elastic constants, 13 runs (40 atoms, 3×3×3 k-mesh): from 60 s to 81 s (both of those: 4 steps) on 16 vCPUs (AMD EPYC), summing to 15 min."]}}